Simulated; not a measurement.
{"series": "Adsorption of Hf(NEtMe)4 on H-ended Si", "what_changes": "the face", "about": "These values are gathered from the members' own records, and the series may have further members that aren't given here. A pair of members is compared in the methods that have both. The methods disagree on it if two put it in opposite orders, each by more than any stated margin, and it's otherwise too close to tell if one is within that margin. Signs are counted likewise. A percentage is null where the mean size is within the margin. Agreement between methods doesn't show that they're right.", "quantities": [{"quantity": "adsorption energy, in eV", "methods_and_checks": ["Plane-wave PAW DFT, with one adsorbate in a periodic slab's cell. A learned potential proposed the poses, r²SCAN+rVV10 relaxed the best, and the other functionals took its lowest structure, which they relaxed again on metals and left as it was elsewhere, so another form may be lower in them. Each value is for the lowest structure found in which the adsorbate stays whole, counted from the clean slab and the free adsorbate, and is negative for binding. A member that reacted in every start, or in effect in its lowest structure, is missing. Reactions weren't searched for and no barrier was calculated, so a member with no remark on a lower product may be only metastable too. Members can also differ in their cell, as each one's coverage shows, and unlike surfaces in their slab's thickness and in how fully they're ended."], "members": [{"member": "Si(100)-(2×1), with one H on each dimer atom", "note": "0.4 per nm²; no bond to the surface; its class is unchecked against measurements", "r²SCAN+rVV10": -0.71, "rev-vdW-DF2": -0.68, "RPBE-D3": -0.64, "HSE06-D3": -0.87, "ωB97M-V": -0.89}, {"member": "Si(110), with one H on each top Si atom", "note": "0.6 per nm²; no bond to the surface; its class is unchecked against measurements. ", "r²SCAN+rVV10": -0.67, "rev-vdW-DF2": -0.68, "RPBE-D3": -0.66, "HSE06-D3": -0.83, "ωB97M-V": -0.81}, {"member": "Si(111), with one H on each top Si atom", "note": "0.7 per nm²; no bond to the surface; its class is unchecked against measurements", "r²SCAN+rVV10": -0.62, "rev-vdW-DF2": -0.63, "RPBE-D3": -0.64, "HSE06-D3": -0.81, "ωB97M-V": -0.79}], "agreement": {"margin": 0.05, "all methods": {"on_each_member's_sign": {"agree": 3, "disagree": 0}, "on_each_pair's_order": {"agree": 0, "disagree": 0, "too_close_to_tell": 3}}, "rev-vdW-DF2 against r²SCAN+rVV10": {"on_each_member's_sign": {"agree": 3, "disagree": 0}, "on_each_pair's_order": {"agree": 0, "disagree": 0, "too_close_to_tell": 3}, "mean_difference": 0.00333, "mean_absolute_difference_as_percent_of_the_mean_size": 2.5, "mean_absolute_difference_in_changes_between_members_as_percent_of_their_mean_size": 44.4}, "RPBE-D3 against r²SCAN+rVV10": {"on_each_member's_sign": {"agree": 3, "disagree": 0}, "on_each_pair's_order": {"agree": 0, "disagree": 0, "too_close_to_tell": 3}, "mean_difference": 0.02, "mean_absolute_difference_as_percent_of_the_mean_size": 5.0, "mean_absolute_difference_in_changes_between_members_as_percent_of_their_mean_size": 100.0}, "HSE06-D3 against r²SCAN+rVV10": {"on_each_member's_sign": {"agree": 3, "disagree": 0}, "on_each_pair's_order": {"agree": 1, "disagree": 0, "too_close_to_tell": 2}, "mean_difference": -0.17, "mean_absolute_difference_as_percent_of_the_mean_size": 25.5, "mean_absolute_difference_in_changes_between_members_as_percent_of_their_mean_size": 33.3}, "ωB97M-V against r²SCAN+rVV10": {"on_each_member's_sign": {"agree": 3, "disagree": 0}, "on_each_pair's_order": {"agree": 1, "disagree": 0, "too_close_to_tell": 2}, "mean_difference": -0.163, "mean_absolute_difference_as_percent_of_the_mean_size": 24.5, "mean_absolute_difference_in_changes_between_members_as_percent_of_their_mean_size": 44.4}}}]}